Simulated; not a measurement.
{"formula": "Ba2Al3O6F", "space_group": "P-1", "property": "elastic stiffness", "method": {"name": "r²SCAN, from the stresses under strains of about 1% with the atoms relaxed, at 0 K", "program": "dft", "known_error": "In our tests of r²SCAN on semiconductors and insulators without moments, the bulk modulus was typically 6% from the measured one (167 crystals), and the shear modulus 4%, mostly too high (57)."}, "notes": ["The constants are the independent ones, in Voigt's notation, with x along a and y in the plane of a and b.", "The first three moduli are a polycrystal's, as Hill's means of Reuss's and Voigt's bounds, and they give the sound speeds and the Debye temperature. The hydrostatic bulk modulus is a single crystal's, in the limit of zero pressure. The minimum conductivity is Cahill's estimate of what vibrations alone would carry in the same solid fully disordered, at high temperature, and isn't the crystal's.", "An elastically stable crystal can still have unstable vibrations.", "The remaining notes are on the crystal's structure and ground state.", "The gap in r²SCAN is typically 20 to 30% too narrow, by our tests."], "structure": {"cell": {"a": 7.512, "b": 10.818, "c": 10.923, "alpha": 114.02, "beta": 103.08, "gamma": 103.92}, "sites": [["Ba", "2i", 0.1742, 0.4138, 0.368], ["Ba", "2i", 0.1847, 0.347, 0.9568], ["Ba", "2i", 0.232, 0.9895, 0.9988], ["Ba", "2i", 0.246, 0.0494, 0.4159], ["Al", "2i", 0.0403, 0.7541, 0.4609], ["Al", "2i", 0.2814, 0.7064, 0.2434], ["Al", "2i", 0.3366, 0.7213, 0.692], ["Al", "2i", 0.3511, 0.687, 0.9659], ["Al", "2i", 0.3884, 0.0319, 0.7272], ["Al", "2i", 0.4209, 0.4597, 0.7095], ["O", "2i", 0.0877, 0.7318, 0.3046], ["O", "2i", 0.1312, 0.6568, 0.5365], ["O", "2i", 0.1471, 0.9411, 0.5954], ["O", "2i", 0.1967, 0.6527, 0.0574], ["O", "2i", 0.215, 0.3042, 0.5733], ["O", "2i", 0.2511, 0.7314, 0.8334], ["O", "2i", 0.3588, 0.5746, 0.2678], ["O", "2i", 0.4044, 0.532, 0.8802], ["O", "2i", 0.4258, 0.1614, 0.9047], ["O", "2i", 0.448, 0.5915, 0.6506], ["O", "2i", 0.4695, 0.8795, 0.3407], ["O", "2i", 0.4838, 0.9004, 0.7413], ["F", "2i", 0.0303, 0.9502, 0.1569], ["F", "2i", 0.1307, 0.2148, 0.1221]], "relaxed_in": "r²SCAN", "starting_structure": "a guess, made by putting other elements into another crystal's structure, and relaxing or resizing it with learned potentials"}, "values": {"bulk_modulus_GPa": 82.2, "shear_modulus_GPa": 44.3, "young_modulus_GPa": 113, "poisson_ratio": 0.27, "elastically_stable": true, "elastic_constants_GPa": {"C11": 121, "C12": 51.7, "C13": 54.9, "C22": 141, "C23": 53.3, "C33": 166, "C44": 42.6, "C55": 46.2, "C66": 45.7, "C14": 2.4, "C15": -2.2, "C16": -0.2, "C24": 1.5, "C25": -2.8, "C26": -4.3, "C34": 3.1, "C35": -2.6, "C36": 0.1, "C45": 4.6, "C46": -2.1, "C56": 0.6}, "density_g_per_cm3": 4.27, "hydrostatic_bulk_modulus_GPa": 81.3, "bulk_modulus_bounds_GPa": [81.3, 83.0], "shear_modulus_bounds_GPa": [43.9, 44.7], "universal_anisotropy_index": 0.12, "bulk_over_shear_modulus": 1.86, "young_moduli_along_x_y_z_GPa": [93.1, 112, 133], "linear_compressibilities_along_x_y_z_per_TPa": [5.18, 4.09, 3.03], "longitudinal_sound_speed_km_per_s": 5.75, "transverse_sound_speed_km_per_s": 3.22, "mean_sound_speed_km_per_s": 3.59, "debye_temperature_K": 430, "minimum_lattice_thermal_conductivity_W_per_m_K": 1.1}, "ground_state": {"method": "r²SCAN", "program": "dft", "energy_above_hull_meV_per_atom": 2, "magnetic_order": "none"}, "run_times": {"this_property": ["r²SCAN relaxation in a fixed cell for the elastic constants, 13 runs (48 atoms, 36 k-points): from 31 s to 2.4 min (both of those: 4 steps) on 16 vCPUs, summing to 19 min."]}}